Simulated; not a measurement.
{"material": "Fm-3m PrH₂(110) on R-3c LaAlO₃(10-14)", "family": "metals on semiconductors and insulators", "design": {"substrate": "LaAlO3", "film": "PrH2", "fit": 1}, "method": "One abrupt interface between two stoichiometric slabs in vacuum, at 0 K, with the film strained to the substrate. Indices are on the axes of each space group's standard setting. Each crystal was relaxed beforehand in r²SCAN+rVV10 in VASP. The learned potential PET-MAD ranked its faces and endings, and with D3 chose the arrangement, and but for magnetic metals and some other magnets set the film's thinning and inner displacements and each slab's far face, which DFT holds as they are. r²SCAN+rVV10 in our DFT code (PAW, 480 eV, dipole correction) relaxed up to 6 Å on each side of the interface, and the same atoms of each slab alone, for up to three pairs of endings. The values are those of the pair with the highest work of separation less the cost of its two cuts, which is the potential's less what the bare slabs gain in DFT. Band edges are those of the unstrained bulk crystals in HSE06, plus any spin–orbit shift from r²SCAN in VASP, lined up by the atoms' potentials in each slab's middle, and followed to the interface along any field there.", "check_against_measurements": {"summary": "The barriers were compared with published measurements on 249 pairs, whatever face was measured and with a pair's two barriers related by its measured gap, and were 0.45 eV off for electrons and 0.53 for holes (root mean square), with the largest misses on wide gaps. Their differences between two substrates under one metal beat predicting none, though for electrons only narrowly without the gaps of over 5 eV, but those between two metals on one substrate didn't: they were 0.44 eV off against 0.38, though 70% of those measured at 0.2 eV or more had the right sign. The works were compared with those of 62 pairs, mostly from liquid drops on ceramics or glass and then raised by 28% (the median by which the solid metals' calculated surface energies exceed their liquids' measured surface tensions), and were 0.76 J/m² too high on average, most of all on nitrides, SiC and diamond, and their differences were worse than predicting none (1.04 against 0.54 J/m²). The dipole is unchecked. Where two metals' barriers were calculated to differ by 0.65 eV or more, the measured difference was typically a third of that, so a ranking of metals is the calculation's, and may not hold in real contacts. The 25 electron barriers that were calculated at 0.6 eV or less, with 1.5 eV or more for holes, were 0.5 eV too low on average. About a fifth of the library was added after this comparison: most of its magnets, ordered alloys and semimetals, every crystal of over 24 atoms, and those with Pr, Nd or a noble gas. Eleven electron barriers with those metals, seven of them Cr's, were then 0.77 eV off, or 0.43 without Cr on BN, which was 2.2 eV too low. Three more were stopped unfinished.", "properties": {"electron barrier": {"bar": "missed, with an error in a change of substrate of 0.63 eV, against a bar of 0.40 and 1.31 for predicting no change", "least_change_taken_as_resolved": "0.65 eV"}, "hole barrier": {"bar": "missed, with an error in a change of substrate of 0.80 eV, against a bar of 0.40 and 1.71 for predicting no change", "least_change_taken_as_resolved": "0.8 eV"}}, "failed": {"a barrier's change between two metals on one substrate": "an error of 0.44 eV, against a bar of 0.40 and 0.38 for predicting no change", "work of separation": "an error in a change of 1.04 J/m², against a bar of 0.45 and 0.54 for predicting no change"}}, "known_limit": "Against measurements of liquid metals on crystals with a gap, this method's works of separation did worse than predicting no change. They are those of ideal, clean faces, and can be many times the measured ones, above all on diamond, SiC and nitrides.", "warnings": ["The 4f electrons of Pr are held in the core, as for a trivalent atom, by pslibrary's PAW files with an added f projector that was set by agreement with VASP.", "Nothing tests how far the two crystals would react in time, or whether this interface could be grown. Other faces, endings or oxygen contents can give very different values."], "caution": "Some of these results are doubtful; see the notes after them.", "substrate": {"formula": "LaAlO3", "space_group": "R-3c", "lattice_lengths_A": [5.35, 5.35, 13.066], "face": "(10-14)", "cells_in_the_ending": 1, "outer_planes_before_relaxing": "O₂, La₂Al₂O₂ at 1.4 Å, O₄ at 2.7 Å (the cut goes through a plane of O₄, and leaves it partly filled, with O₂)", "on_the_relaxed_bare_face": "each element's outermost atom lies at a depth of 0.0 Å for O, 1.0 Å for La and 1.1 Å for Al", "hse06_gap_eV": 5.24, "r2scan_rvv10_gap_without_spin_orbit_coupling_eV": 4.34, "spin_orbit_coupling_included": true, "bare_ionisation_energy_eV": 7.66, "bare_electron_affinity_eV": 2.41}, "film": {"formula": "PrH2", "space_group": "Fm-3m", "lattice_lengths_A": [5.542, 5.542, 5.542], "face": "(110)", "cells_in_the_ending": 1, "outer_planes_before_relaxing": "PrH₂, PrH₂ at 2.0 Å", "on_the_relaxed_bare_face": "each element's outermost atom lies at a depth of 0.0 Å for H and 0.2 Å for Pr", "note": "The lattice lengths are the unstrained crystal's, and the bare levels the strained film's.", "bare_work_function_eV": 1.69}, "fit": "2 cells of PrH₂(110) on 1 of LaAlO₃(10-14), with [001] along [1-210], in 40.4 Å² and 106 atoms; the film is strained by −3.5% and −3.6% in the plane and +1.9% along its normal", "values": {"electron_barrier_eV": 0.67, "hole_barrier_eV": 4.57, "work_of_separation_J_per_m2": 1.72, "shortest_distance_across_A": 1.85, "interface_dipole_eV": -1.39}, "standard_errors": {"work_of_separation_J_per_m2": 0.01, "electron_barrier_eV": 0.02, "hole_barrier_eV": 0.02, "interface_dipole_eV": 0.08, "shortest_distance_across_A": 0.01}, "definitions": {"electron_barrier_eV": "The substrate's conduction edge less the Fermi level.", "hole_barrier_eV": "The Fermi level less the substrate's valence edge.", "work_of_separation_J_per_m2": "The energy to part the interface into two relaxed slabs, with the film still strained.", "shortest_distance_across_A": "The shortest distance between an atom of the substrate and one of the film.", "interface_dipole_eV": "How far joining raises the film's levels against the substrate's, from where a common vacuum level puts them.", "standard_errors": "Rough allowances for tied endings, a field in a slab, charge in r²SCAN's bands or a semimetal's gap on the k-mesh. They aren't statistical, and leave out the method's own error."}, "search": ["the learned potential PET-MAD, with D3's dispersion, relaxed 30 placings of 3 pairs of endings, and has a work of separation of 2.15 J/m² for this one", "LaAlO₃ ends, before relaxing and in one cell of its face, in O₂, La₂Al₂O₂ at 1.4 Å, O₄ at 2.7 Å (the cut goes through a plane of O₄, and leaves it partly filled, with O₂)", "PrH₂ ends, before relaxing and in one cell of its face, in PrH₂, PrH₂ at 2.0 Å", "the potential has no spin, and was given La in place of Pr"], "other_endings": ["in the same DFT with LaAlO₃ ending in another arrangement of the same planes, which ranks 0.04 J/m² behind: electron barrier 0.71 eV, hole barrier 4.53 eV, dipole −1.23 eV and work of separation 1.73 J/m², with a bare ionisation energy of 7.46 eV for LaAlO₃ and H–Al nearest across (its joined cell's furthest atom, of H, moved 2.26 Å; less sure, for a rearranged joined cell and a slab that may have changed form)", "in the same DFT with LaAlO₃ ending in O₂, La₂Al₂O₂ at 1.3 Å, O₄ at 2.6 Å (the cut goes through a plane of O₄, and leaves it partly filled, with O₂), which ranks 0.37 J/m² behind: electron barrier 0.73 eV, hole barrier 4.51 eV, dipole −1.34 eV and work of separation 1.24 J/m², with a bare ionisation energy of 7.54 eV for LaAlO₃ and Pr–O nearest across (its joined cell's furthest atom, of O, moved 0.34 Å)", "another pair of endings ties with the first, in this ranking or in the potential's alone, so its values could have come first"], "bonding": "shortest distance across 1.85 Å (H–Al, the film's atom first); contacts within 1.17 times their covalent radii and 0.7 Å of both atoms' shortest: H–La 4.9 per nm² at 2.44 Å, Pr–O 14.8 per nm² at 2.49–2.57 Å", "structure": {"cell_A": [[5.35, 0.0, 0.0], [0.0, 7.558, 0.0], [0.0, 0.0, 43.2]], "symbols": "O O La La Al Al O O O O O O La La Al Al O O O O O O La La Al Al O O O O O O La La Al Al O O O O O O La La Al Al O O O O O O La La Al Al O O O O O O La La Al Al O O O O Pr H H Pr H H Pr H H Pr H H Pr H H Pr H H Pr H H Pr H H Pr H H Pr H H Pr H H Pr H H", "substrate_atoms": 70, "positions_from_the_learned_potential_A": [[1.69, 7.52, 6.69], [3.65, 3.75, 6.69], [2.66, 1.89, 7.66], [2.68, 5.66, 7.66], [0.22, 7.54, 7.78], [5.13, 3.76, 7.78], [0.06, 1.88, 7.65], [5.3, 5.66, 7.65], [4.14, 3.7, 9.27], [1.21, 7.48, 9.26], [3.93, 0.03, 8.83], [1.42, 3.81, 8.84], [5.35, 5.64, 10.41], [0.0, 1.86, 10.4], [2.69, 3.75, 10.39], [2.66, 7.53, 10.39], [2.78, 5.65, 10.38], [2.57, 1.86, 10.38], [1.39, 7.44, 11.79], [3.96, 3.66, 11.79], [1.3, 3.84, 11.68], [4.06, 0.06, 11.68], [2.67, 1.86, 13.06], [2.67, 5.64, 13.06], [5.35, 7.53, 13.06], [5.35, 3.75, 13.06], [0.15, 1.86, 13.06], [5.2, 5.64, 13.06], [3.94, 3.65, 14.32], [1.41, 7.43, 14.32], [4.09, 0.08, 14.47], [1.26, 3.86, 14.47], [5.35, 5.65, 15.73], [5.35, 1.87, 15.73], [2.67, 3.76, 15.73], [2.67, 7.54, 15.73], [2.83, 5.65, 15.73], [2.52, 1.87, 15.73], [1.26, 7.43, 16.99], [4.09, 3.65, 16.99], [1.41, 3.87, 17.14], [3.94, 0.09, 17.14], [2.67, 1.88, 18.4], [2.67, 5.65, 18.4], [5.35, 7.54, 18.4], [5.35, 3.76, 18.4], [0.15, 1.88, 18.4], [5.2, 5.65, 18.4], [4.01, 3.69, 19.77], [1.34, 7.46, 19.77], [4.04, 0.06, 19.79], [1.31, 3.84, 19.79], [5.35, 5.66, 21.02], [0.0, 1.88, 21.02], [2.67, 3.77, 21.09], [2.68, 7.54, 21.09], [2.77, 5.65, 21.12], [2.58, 1.87, 21.12], [1.38, 7.48, 22.51], [3.97, 3.7, 22.51], [1.34, 3.83, 22.41], [4.01, 0.05, 22.41], [2.68, 1.87, 23.74], [2.67, 5.65, 23.74], [5.28, 7.55, 23.71], [0.07, 3.77, 23.71], [0.08, 1.87, 23.75], [5.28, 5.65, 23.75], [4.02, 0.03, 25.11], [1.33, 3.8, 25.11], [2.67, 3.77, 36.26], [4.02, 5.65, 36.5], [1.31, 1.87, 36.51], [5.35, 1.88, 34.41], [1.4, 3.77, 34.39], [3.94, 3.77, 34.38], [2.67, 3.77, 32.33], [4.08, 1.88, 32.34], [1.25, 5.66, 32.34], [5.34, 1.88, 30.34], [1.42, 3.77, 30.25], [3.92, 3.77, 30.25], [2.7, 3.77, 28.23], [4.05, 1.84, 28.28], [1.29, 1.92, 28.28], [0.01, 1.89, 26.28], [5.0, 3.77, 27.57], [4.13, 3.73, 25.04], [2.67, 7.55, 36.26], [4.02, 1.87, 36.5], [1.31, 5.65, 36.51], [5.35, 5.66, 34.41], [1.4, 7.55, 34.39], [3.94, 7.55, 34.38], [2.67, 7.55, 32.33], [4.08, 5.66, 32.34], [1.25, 1.88, 32.34], [5.34, 5.66, 30.34], [1.41, 7.55, 30.25], [3.91, 7.55, 30.25], [2.64, 7.55, 28.22], [4.05, 5.69, 28.28], [1.29, 5.62, 28.28], [5.34, 5.66, 26.28], [1.23, 7.51, 25.03], [0.33, 7.55, 27.58]], "relaxed_positions_A": [[1.69, 7.52, 6.69], [3.65, 3.75, 6.69], [2.66, 1.89, 7.66], [2.68, 5.66, 7.66], [0.22, 7.54, 7.78], [5.13, 3.76, 7.78], [0.06, 1.88, 7.65], [5.3, 5.66, 7.65], [4.14, 3.7, 9.27], [1.21, 7.48, 9.26], [3.93, 0.03, 8.83], [1.42, 3.81, 8.84], [5.35, 5.64, 10.41], [0.0, 1.86, 10.4], [2.69, 3.75, 10.39], [2.66, 7.53, 10.39], [2.78, 5.65, 10.38], [2.57, 1.86, 10.38], [1.39, 7.44, 11.79], [3.96, 3.66, 11.79], [1.3, 3.84, 11.68], [4.06, 0.06, 11.68], [2.67, 1.86, 13.06], [2.67, 5.64, 13.06], [5.35, 7.53, 13.06], [5.35, 3.75, 13.06], [0.15, 1.86, 13.06], [5.2, 5.64, 13.06], [3.94, 3.65, 14.32], [1.41, 7.43, 14.32], [4.09, 0.08, 14.47], [1.26, 3.86, 14.47], [5.35, 5.65, 15.73], [5.35, 1.87, 15.73], [2.67, 3.76, 15.73], [2.67, 7.54, 15.73], [2.83, 5.65, 15.73], [2.52, 1.87, 15.73], [1.26, 7.43, 16.99], [4.09, 3.65, 16.99], [1.41, 3.87, 17.14], [3.94, 0.09, 17.14], [2.67, 1.88, 18.4], [2.67, 5.65, 18.4], [5.35, 7.54, 18.4], [5.35, 3.76, 18.4], [0.15, 1.88, 18.4], [5.2, 5.65, 18.4], [3.94, 3.65, 19.67], [1.41, 7.43, 19.67], [4.08, 0.1, 19.81], [1.27, 3.88, 19.81], [5.35, 5.66, 21.06], [-0.0, 1.88, 21.06], [2.68, 3.77, 21.09], [2.67, 7.55, 21.09], [2.84, 5.66, 21.07], [2.51, 1.88, 21.07], [1.25, 7.42, 22.35], [4.1, 3.65, 22.35], [1.44, 3.89, 22.49], [3.91, 0.11, 22.49], [2.68, 1.87, 23.84], [2.67, 5.65, 23.84], [5.29, 7.56, 23.69], [0.06, 3.78, 23.69], [0.17, 1.88, 23.73], [5.18, 5.66, 23.73], [4.15, 0.1, 25.18], [1.2, 3.88, 25.18], [2.67, 3.83, 36.06], [4.03, 5.71, 36.29], [1.32, 1.93, 36.31], [5.35, 1.94, 34.2], [1.4, 3.83, 34.18], [3.94, 3.83, 34.18], [2.67, 3.83, 32.13], [4.09, 1.94, 32.14], [1.26, 5.72, 32.14], [5.35, 1.94, 30.23], [1.4, 3.83, 30.12], [3.93, 3.83, 30.08], [2.7, 3.85, 28.09], [4.04, 1.89, 28.21], [1.3, 2.02, 28.19], [-0.01, 1.98, 26.29], [4.95, 3.86, 27.52], [3.97, 3.67, 24.87], [2.67, 7.61, 36.06], [4.03, 1.93, 36.29], [1.32, 5.71, 36.31], [5.35, 5.72, 34.2], [1.4, 7.61, 34.18], [3.94, 7.61, 34.18], [2.67, 7.61, 32.13], [4.09, 5.72, 32.14], [1.26, 1.94, 32.14], [5.35, 5.72, 30.23], [1.41, 7.61, 30.08], [3.95, 7.61, 30.12], [2.65, 7.62, 28.09], [4.05, 5.8, 28.19], [1.3, 5.67, 28.21], [5.36, 5.76, 26.29], [1.37, 7.45, 24.87], [0.39, 7.64, 27.52]], "largest_force_eV_per_A": 0.031}, "notes_on_the_results": {"warnings": ["LaAlO₃'s bare levels, and so the dipole, are those of its partly filled plane, and may be far from a real surface's. So may the line-up, where the crystals hardly bond.", "The joined cell has rearranged, moving an atom of H in PrH₂ by 2.3 Å, and another search could end elsewhere.", "In the joined cell, through much of the slab of PrH₂, some distances between neighbours have changed by about 1.2 Å beyond any strain, so it may no longer have the structure that is named."]}, "run_times": ["structure search with the learned potential PET-MAD and D3 (106 atoms): 297 s on 16 vCPUs (AMD EPYC).", "r²SCAN+rVV10 potentials and edges of a bulk crystal in our DFT code (10 atoms): 9 s on 16 vCPUs (Intel Xeon).", "HSE06 band edges of a bulk crystal in our DFT code (10 atoms): 6 s on 16 vCPUs (AMD EPYC).", "r²SCAN+rVV10 relaxation of a slab in our DFT code, 7 runs (36 to 106 atoms): 42 to 263 s each on 16 vCPUs (Intel Xeon).", "r²SCAN+rVV10 single point of a slab in our DFT code, 7 runs (36 to 106 atoms): 23 to 284 s each on 16 vCPUs (Intel Xeon)."]}